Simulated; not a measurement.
{"formula": "SrCuCmSe3", "space_group": "Cmcm", "property": "magnetic ground state among collinear orders", "method": {"name": "r²SCAN+rVV10", "program": "dft", "known_error": "On compounds of Ce, Yb and the actinides in our tests, it told rightly whether a magnet has a net moment or is an antiferromagnet in 29 of 41, and gave moments to 30 of 43 that have no magnetic order."}, "notes": ["The moments are spins alone, and a site's is that within a sphere whose radius is about 0.4 of its atom's shortest bond.", "The values with spin–orbit coupling rest on a further run, with no atom moved and the spins started along c. All the others leave it out.", "Nearly all the compounds of Cm from which the hull is built are copies of like elements' compounds, so a missing competing phase is likelier than usual.", "The gap in r²SCAN+rVV10 is typically 20 to 30% too narrow, by our tests.", "With spin–orbit coupling a gap in r²SCAN+rVV10 is usually too narrow, so it needn't be nearer the real one than the gap without."], "caution": "Some of these results are doubtful; see the notes after them.", "structure": {"cell": {"a": 4.108, "b": 13.463, "c": 10.743}, "sites": [["Sr", "4c", 0, 0.2498, 0.25], ["Cu", "4c", 0, 0.5292, 0.25], ["Cm", "4a", 0, 0, 0], ["Se", "4c", 0, 0.9222, 0.25], ["Se", "8f", 0, 0.3585, 0.5711]], "relaxed_in": "r²SCAN+rVV10", "starting_structure": "a guess, made by putting other elements into another crystal's structure, with its cell estimated from like compounds, by learned potentials and a fit to DFT's volumes"}, "values": {"magnetic_order": "antiferromagnetic", "kind_of_order_is_decided_in_this_method": true, "net_moment_μB_per_formula_unit": 0.0, "site_moments_μB": {"Cm": [6.71, -6.71]}, "with_spin_orbit": {"sizes_of_spin_moments_μB": {"Cm": 6.54}}, "without_it_on_the_same_k_points": {"sizes_of_spin_moments_μB": {"Cm": 6.71}}, "list_of_orders": [{"order": "the ground state's order (spins opposed in all of the Cm–Cm pairs at 4.11 Å, all at 5.37 Å and half at 7.04 Å)", "energy_meV_per_magnetic_atom": -3.8}, {"order": "spins opposed in all of the Cm–Cm pairs at 4.11 Å, half at 5.37 Å and half at 7.04 Å", "energy_meV_per_magnetic_atom": -3.1}, {"order": "spins opposed in none of the Cm–Cm pairs at 4.11 Å, all at 5.37 Å and all at 7.04 Å", "energy_meV_per_magnetic_atom": -2.6}, {"order": "spins opposed in none of the Cm–Cm pairs at 4.11 Å, all at 5.37 Å and none at 7.04 Å", "energy_meV_per_magnetic_atom": -2.5}, {"order": "parallel spins", "energy_meV_per_magnetic_atom": 0}]}, "ground_state": {"method": "r²SCAN+rVV10", "program": "dft", "energy_above_hull_meV_per_atom": 0}, "notes_on_the_results": {"notes": ["By their coarse meshes of k-points, the list's energies can be several meV off.", "Spins are opposed in all of the Cm–Cm pairs at 4.11 Å and in all at 5.37 Å. The spins form alternating (112) layers, 3.2 Å apart.", "This is the lowest state found from nine collinear starts. The list's distances and energies, per Cm, are from rougher runs with fewer k-points, on the structure relaxed from parallel spins. With the full k-points, and relaxed only where that promised a gain, this state lies 3.8 meV per Cm below parallel spins. Relaxing this order promised next to no gain, so its structure is the one to which the parallel start relaxed. The list leaves out further states, from −2.4 up.", "The ground state's band edges weren't searched for again with spin–orbit coupling, so its gap with that may be too wide."]}}